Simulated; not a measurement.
{"formula": "AcCmZr2O7", "space_group": "Imma", "property": "magnetic ground state among collinear orders", "method": {"name": "r²SCAN", "program": "dft", "known_error": "On compounds of Ce, Yb and the actinides in our tests, it told rightly whether a magnet has a net moment or is an antiferromagnet in 29 of 41, and gave moments to 30 of 43 that have no magnetic order."}, "notes": ["The moments are spins alone, and a site's is that within a sphere whose radius is about 0.4 of its atom's shortest bond.", "The values with spin–orbit coupling rest on a further run, with no atom moved and the spins started along c. All the others leave it out.", "Nearly all the compounds of Cm from which the hull is built are copies of like elements' compounds, so a missing competing phase is likelier than usual.", "The gap in r²SCAN is typically 20 to 30% too narrow, by our tests.", "With spin–orbit coupling a gap in r²SCAN is usually too narrow, so it needn't be nearer the real one than the gap without."], "caution": "Some of these results are doubtful; see the notes after them.", "values": {"magnetic_order": "antiferromagnetic", "kind_of_order_is_decided_in_this_method": true, "net_moment_μB_per_formula_unit": 0.0, "site_moments_μB": {"Cm": [6.34, -6.34]}, "with_spin_orbit": {"sizes_of_spin_moments_μB": {"Cm": 6.16}}, "without_it_on_the_same_k_points": {"sizes_of_spin_moments_μB": {"Cm": 6.34}}, "list_of_orders": [{"order": "spins opposed in all of the Cm–Cm pairs at 3.83 Å and half at 6.64 Å", "energy_meV_per_magnetic_atom": -7.8}, {"order": "spins opposed in all of the Cm–Cm pairs at 3.83 Å and none at 6.64 Å", "energy_meV_per_magnetic_atom": -7.8}, {"order": "the ground state's order (spins opposed in all of the Cm–Cm pairs at 3.83 Å and all at 6.64 Å)", "energy_meV_per_magnetic_atom": -7.7}, {"order": "spins opposed in half of the Cm–Cm pairs at 3.83 Å and half at 6.64 Å", "energy_meV_per_magnetic_atom": -4.0}, {"order": "parallel spins", "energy_meV_per_magnetic_atom": 0}]}, "structure": {"cell": {"a": 7.658, "b": 7.669, "c": 10.861}, "sites": [["Ac", "4c", 0.25, 0.25, 0.25], ["Cm", "4a", 0, 0, 0], ["Zr", "4b", 0, 0, 0.5], ["Zr", "4d", 0.25, 0.25, 0.75], ["O", "4e", 0, 0.25, 0.1132], ["O", "4e", 0, 0.25, 0.4203], ["O", "4e", 0, 0.25, 0.8306], ["O", "16j", 0.208, 0.0457, 0.6232]], "relaxed_in": "r²SCAN", "starting_structure": "a guess, made by putting other elements into another crystal's structure, with its cell estimated from like compounds, by learned potentials and a fit to DFT's volumes"}, "ground_state": {"method": "r²SCAN", "program": "dft", "energy_above_hull_meV_per_atom": 3}, "notes_on_the_results": {"notes": ["By their coarse meshes of k-points, the list's energies can be several meV off.", "Spins are opposed in all of the Cm–Cm pairs at 3.83 Å. The spins form alternating (011) layers, 3.1 Å apart.", "This is the lowest state found from seven collinear starts. The list's distances and energies, per Cm, are from rougher runs with fewer k-points, on the structure relaxed from parallel spins. With the full k-points, and relaxed only where that promised a gain, this state lies 7.7 meV per Cm below parallel spins. Relaxing this order promised next to no gain, so its structure is the one to which the parallel start relaxed. The order that is lowest in the list has no final run to set against this one, so the pattern of the opposed spins is in doubt. The list leaves out further states, from −0.2 up."]}}